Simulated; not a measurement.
{"material": "R-3m B(10-11) on Pnma GeS(100)", "family": "junctions of semiconductors and insulators", "design": {"substrate": "GeS", "film": "B", "fit": 1}, "method": "One abrupt interface between two stoichiometric slabs in vacuum, at 0 K, with the film strained to the substrate. Indices are on the axes of each space group's standard setting. Each crystal was relaxed beforehand in r²SCAN+rVV10 in VASP. The learned potential PET-MAD ranked its faces and endings, and with D3 chose the arrangement, and but for magnetic metals and some other magnets set the film's thinning and inner displacements and each slab's far face, which DFT holds as they are. r²SCAN+rVV10 in our DFT code (PAW, 480 eV, dipole correction) relaxed up to 6 Å on each side of the interface, and the same atoms of each slab alone, for up to three pairs of endings. The values are those of the pair with the highest work of separation less the cost of its two cuts, which is the potential's less what the bare slabs gain in DFT. Band edges are those of the unstrained bulk crystals in HSE06, plus any spin–orbit shift from r²SCAN in VASP, lined up by the atoms' potentials in each slab's middle, and followed to the interface along any field there.", "check_against_measurements": {"summary": "The valence offsets were compared with published measurements on 103 pairs, whatever face was measured, and the conduction offsets on 40, many of them derived from measured gaps. They were 0.91 and 0.93 eV off (root mean square). Half of the valence offsets were within 0.38 eV, but 19 missed by over 1 eV, and the worst by 3.9 eV. Sorted afterwards, those with a face that is said to be made neutral by a partly filled plane, or with a warning of a field, did no better than predicting no change, and those with a gap of over 6 eV were about 1.2 eV off. The work and the dipole are unchecked. About a fifth of the library was added after this comparison: most of its magnets, ordered alloys and semimetals, every crystal of over 24 atoms, and those with Pr, Nd or a noble gas.", "properties": {"valence offset": {"bar": "missed, with a mean error in a change of 0.92 eV, against a bar of 0.35 and 1.76 for predicting no change", "least_change_taken_as_resolved": "0.95 eV"}, "conduction offset": {"bar": "missed, with a mean error in a change of 0.70 eV, against a bar of 0.35 and 1.42 for predicting no change", "least_change_taken_as_resolved": "0.95 eV"}}}, "known_limit": "Our DFT code often warns that a k-mesh, which is shifted off Γ, lacks the crystal's symmetry. For 107 bulk crystals with that warning, the HSE06 gaps were within 0.1 eV of VASP's. Its effect on the slabs is untested.", "warnings": ["Nothing tests how far the two crystals would react in time, or whether this interface could be grown. Other faces, endings or oxygen contents can give very different values."], "caution": "Some of these results are doubtful; see the notes after them.", "substrate": {"formula": "GeS", "space_group": "Pnma", "lattice_lengths_A": [10.519, 3.602, 4.409], "face": "(100)", "cells_in_the_ending": 1, "outer_planes_before_relaxing": "GeS, GeS at 2.5 Å", "on_the_relaxed_bare_face": "each element's outermost atom lies at a depth of 0.0 Å for Ge and 0.3 Å for S", "hse06_gap_eV": 1.69, "r2scan_rvv10_gap_without_spin_orbit_coupling_eV": 1.3, "spin_orbit_coupling_included": true, "bare_ionisation_energy_eV": 5.16, "bare_electron_affinity_eV": 3.47}, "film": {"formula": "B", "space_group": "R-3m", "lattice_lengths_A": [4.896, 4.896, 12.508], "face": "(10-11)", "cells_in_the_ending": 1, "outer_planes_before_relaxing": "B₂, B₂ at 0.6 Å, B₄ at 1.5 Å, B₂ at 2.4 Å", "note": "The lattice lengths are the unstrained crystal's, and the bare levels the strained film's.", "hse06_gap_eV": 2.05, "r2scan_rvv10_gap_without_spin_orbit_coupling_eV": 1.59, "spin_orbit_coupling_included": false, "bare_ionisation_energy_eV": 5.24, "bare_electron_affinity_eV": 3.18}, "fit": "3 cells of B(10-11) on 4 of GeS(100), with [2-31-1] along [021], in 63.5 Å² and 224 atoms; the film is strained by +0.1% and −1.9% in the plane and +0.3% along its normal", "values": {"valence_offset_eV": 1.15, "conduction_offset_eV": 1.52, "work_of_separation_J_per_m2": 2.11, "shortest_distance_across_A": 1.92, "interface_dipole_eV": 1.23, "alignment": "staggered (type II), with the lower conduction edge in GeS and the higher valence edge in B"}, "standard_errors": {"valence_offset_eV": 0.2, "conduction_offset_eV": 0.2, "interface_dipole_eV": 0.2}, "definitions": {"valence_offset_eV": "The film's valence edge less the substrate's.", "conduction_offset_eV": "The film's conduction edge less the substrate's.", "work_of_separation_J_per_m2": "The energy to part the interface into two relaxed slabs, with the film still strained.", "shortest_distance_across_A": "The shortest distance between an atom of the substrate and one of the film.", "interface_dipole_eV": "How far joining raises the film's levels against the substrate's, from where a common vacuum level puts them.", "standard_errors": "Rough allowances for tied endings, a field in a slab, charge in r²SCAN's bands or a semimetal's gap on the k-mesh. They aren't statistical, and leave out the method's own error."}, "search": ["the learned potential PET-MAD, with D3's dispersion, relaxed 32 placings, and has a work of separation of 2.13 J/m² for this one", "GeS ends, before relaxing and in one cell of its face, in GeS, GeS at 2.5 Å", "B ends, before relaxing and in one cell of its face, in B₂, B₂ at 0.6 Å, B₄ at 1.5 Å, B₂ at 2.4 Å"], "other_endings": [], "bonding": "shortest distance across 1.92 Å (B–S, the film's atom first); contacts within 1.17 times their covalent radii and 0.7 Å of both atoms' shortest: B–S 3.1 per nm² at 1.92 Å, B–Ge 6.3 per nm² at 2.03–2.16 Å", "structure": {"cell_A": [[7.204, 4.409, 0.0], [-7.204, 4.409, 0.0], [0.0, 0.0, 53.76]], "symbols": "Ge S S Ge Ge S S Ge Ge S S Ge Ge S S Ge Ge S S Ge Ge S S Ge Ge S S Ge Ge S S Ge Ge S S Ge Ge S S Ge Ge S S Ge Ge S S Ge Ge S S Ge Ge S S Ge Ge S S Ge Ge S S Ge Ge S S Ge Ge S S Ge Ge S S Ge Ge S S Ge B B B B B B B B B B B B B B B B B B B B B B B B B B B B B B B B B B B B B B B B B B B B B B B B B B B B B B B B B B B B B B B B B B B B B B B B B B B B B B B B B B B B B B B B B B B B B B B B B B B B B B B B B B B B B B B B B B B B B B B B B B B B B B B B B B B B B B B B B B B B B B B B", "substrate_atoms": 80, "positions_from_the_learned_potential_A": [[-0.9, 7.06, 6.57], [4.5, 4.25, 6.88], [-0.9, 6.47, 8.91], [-2.7, 4.87, 9.21], [-0.9, 8.24, 11.93], [-2.7, 6.64, 12.23], [-0.9, 4.44, 14.3], [-2.7, 6.03, 14.59], [-0.9, 7.19, 17.19], [4.5, 4.38, 17.48], [-0.9, 6.58, 19.55], [-2.7, 4.99, 19.85], [-0.9, 8.24, 22.45], [-2.7, 6.64, 22.74], [-0.9, 4.44, 24.81], [-2.7, 6.03, 25.11], [-0.92, 7.36, 27.84], [4.34, 4.37, 28.27], [-0.88, 6.81, 30.09], [-2.13, 4.98, 30.56], [2.7, 2.65, 6.57], [0.9, 4.25, 6.88], [2.7, 2.06, 8.91], [-6.3, 4.87, 9.21], [2.7, 3.83, 11.93], [0.9, 2.24, 12.23], [-4.5, 4.44, 14.3], [0.9, 1.63, 14.59], [2.7, 2.78, 17.19], [0.9, 4.38, 17.48], [2.7, 2.17, 19.55], [0.9, 0.58, 19.85], [2.7, 3.83, 22.45], [0.9, 2.24, 22.74], [-4.5, 4.44, 24.81], [0.9, 1.63, 25.11], [2.6, 2.97, 27.25], [0.9, 4.31, 27.95], [-4.14, 6.09, 30.71], [0.92, 0.59, 30.72], [2.7, 7.06, 6.57], [-6.3, 4.25, 6.88], [2.7, 6.47, 8.91], [0.9, 4.87, 9.21], [-4.5, 3.83, 11.93], [0.9, 6.64, 12.23], [2.7, 4.44, 14.3], [0.9, 6.03, 14.59], [-4.5, 2.78, 17.19], [-6.3, 4.38, 17.48], [2.7, 6.58, 19.55], [0.9, 4.99, 19.85], [-4.5, 3.83, 22.45], [0.9, 6.64, 22.74], [2.7, 4.44, 24.81], [0.9, 6.03, 25.11], [-4.47, 2.96, 27.84], [-6.29, 4.62, 28.43], [2.71, 6.81, 30.09], [0.92, 5.4, 30.99], [-0.9, 2.65, 6.57], [-2.7, 4.25, 6.88], [-0.9, 2.06, 8.91], [4.51, 4.87, 9.21], [-0.9, 3.83, 11.93], [-2.7, 2.24, 12.23], [6.3, 4.44, 14.3], [4.5, 6.03, 14.59], [-0.9, 2.78, 17.19], [-2.7, 4.38, 17.48], [-0.9, 2.17, 19.55], [4.5, 4.99, 19.85], [-0.9, 3.83, 22.45], [-2.7, 2.24, 22.74], [6.3, 4.44, 24.81], [4.5, 6.03, 25.11], [-0.81, 2.97, 27.25], [-2.53, 4.39, 28.27], [-1.23, 1.68, 30.71], [3.95, 4.98, 30.56], [-1.48, 2.84, 47.19], [-1.48, 4.44, 47.14], [-3.01, 3.64, 46.76], [-4.76, 3.64, 46.76], [-2.36, 2.17, 45.89], [-0.61, 2.17, 45.89], [-5.42, 5.08, 45.83], [-2.35, 5.08, 45.83], [-4.86, 3.6, 44.96], [-2.91, 3.6, 44.96], [-1.49, 2.67, 44.47], [-1.49, 4.46, 44.39], [-3.88, 4.14, 43.34], [-3.88, 5.95, 43.25], [-5.31, 5.01, 42.77], [-2.46, 5.01, 42.77], [-4.75, 3.52, 41.92], [-3.02, 3.52, 41.92], [-0.62, 1.99, 41.84], [-2.35, 2.0, 41.83], [-2.46, 4.92, 40.99], [-5.31, 4.92, 40.98], [-3.88, 4.0, 40.48], [-3.89, 5.81, 40.4], [-1.48, 5.49, 39.33], [-3.88, 2.88, 39.25], [-0.51, 1.96, 38.74], [-2.46, 1.96, 38.74], [-2.34, 4.88, 37.89], [-5.42, 4.88, 37.9], [-3.02, 3.36, 37.81], [-4.75, 3.36, 37.81], [-2.46, 1.87, 36.96], [-0.51, 1.87, 36.96], [-1.48, 5.34, 36.47], [-3.88, 2.74, 36.39], [-1.47, 2.42, 35.32], [-1.5, 4.22, 35.25], [-2.9, 3.27, 34.76], [-0.07, 3.31, 34.74], [-2.32, 1.8, 33.87], [-0.61, 1.83, 33.87], [-5.42, 4.7, 33.84], [-2.38, 4.69, 33.83], [0.03, 3.28, 32.98], [-3.01, 3.21, 33.0], [-1.45, 2.4, 32.44], [-1.55, 4.11, 32.41], [3.32, 2.84, 47.19], [3.32, 4.44, 47.14], [1.79, 3.64, 46.76], [0.04, 3.64, 46.76], [2.44, 2.17, 45.89], [-3.01, 6.58, 45.89], [-0.62, 5.08, 45.83], [2.45, 5.08, 45.83], [-0.06, 3.6, 44.96], [1.89, 3.6, 44.96], [3.32, 2.67, 44.47], [3.32, 4.46, 44.39], [0.92, 4.14, 43.34], [0.92, 5.95, 43.25], [-0.51, 5.01, 42.77], [2.35, 5.01, 42.77], [0.06, 3.52, 41.92], [1.78, 3.52, 41.92], [-3.02, 6.4, 41.84], [2.46, 2.0, 41.83], [2.34, 4.92, 40.99], [-0.51, 4.92, 40.98], [0.92, 4.0, 40.48], [0.92, 5.81, 40.4], [3.32, 5.49, 39.33], [0.92, 2.88, 39.25], [-2.91, 6.37, 38.74], [2.35, 1.96, 38.74], [2.46, 4.88, 37.89], [-0.62, 4.88, 37.9], [1.78, 3.36, 37.81], [0.06, 3.36, 37.81], [2.34, 1.87, 36.96], [-2.91, 6.28, 36.96], [3.32, 5.35, 36.48], [0.92, 2.75, 36.39], [3.3, 2.42, 35.32], [3.33, 4.22, 35.25], [1.9, 3.3, 34.75], [4.73, 3.27, 34.76], [2.44, 1.83, 33.87], [-3.05, 6.21, 33.87], [-0.64, 4.73, 33.83], [2.48, 4.73, 33.83], [4.85, 3.21, 33.0], [1.8, 3.28, 32.98], [3.28, 2.4, 32.44], [3.38, 4.11, 32.41], [0.92, 7.25, 47.19], [-6.29, 4.44, 47.14], [-0.61, 8.05, 46.76], [4.84, 3.64, 46.76], [0.04, 6.58, 45.89], [1.79, 6.58, 45.89], [4.18, 5.08, 45.83], [0.05, 0.67, 45.83], [4.75, 3.6, 44.96], [-0.51, 8.01, 44.96], [0.92, 7.08, 44.47], [-6.29, 4.46, 44.39], [5.72, 4.14, 43.34], [-1.48, 1.54, 43.25], [4.3, 5.01, 42.77], [-0.05, 0.6, 42.77], [4.86, 3.52, 41.92], [-0.62, 7.93, 41.92], [1.78, 6.4, 41.84], [0.06, 6.41, 41.83], [-0.06, 0.51, 40.99], [4.29, 4.92, 40.98], [5.72, 4.0, 40.48], [-1.48, 1.4, 40.4], [0.92, 1.08, 39.33], [-1.48, 7.29, 39.25], [1.89, 6.37, 38.74], [-0.05, 6.37, 38.74], [0.06, 0.47, 37.89], [4.18, 4.88, 37.9], [-0.62, 7.77, 37.81], [4.86, 3.36, 37.81], [-0.06, 6.28, 36.96], [1.89, 6.28, 36.96], [0.92, 0.95, 36.48], [-1.49, 7.15, 36.39], [0.92, 6.84, 35.37], [-6.29, 4.23, 35.27], [-0.5, 7.71, 34.79], [-4.87, 3.3, 34.79], [0.06, 6.23, 33.95], [1.78, 6.23, 33.95], [4.21, 4.69, 33.83], [0.05, 0.3, 33.84], [-4.78, 3.21, 33.03], [-0.59, 7.62, 33.03], [0.92, 6.73, 32.56], [-6.29, 4.02, 32.47]], "relaxed_positions_A": [[-0.9, 7.06, 6.57], [4.5, 4.25, 6.88], [-0.9, 6.47, 8.91], [-2.7, 4.87, 9.21], [-0.9, 8.24, 11.93], [-2.7, 6.64, 12.23], [-0.9, 4.44, 14.3], [-2.7, 6.03, 14.59], [-0.9, 7.19, 17.19], [4.5, 4.38, 17.48], [-0.9, 6.58, 19.55], [-2.7, 4.99, 19.85], [-0.9, 8.24, 22.45], [-2.7, 6.64, 22.74], [-0.9, 4.44, 24.81], [-2.7, 6.03, 25.11], [-0.95, 7.33, 27.79], [4.31, 4.38, 28.22], [-0.89, 6.83, 30.06], [-2.13, 4.96, 30.52], [2.7, 2.65, 6.57], [0.9, 4.25, 6.88], [2.7, 2.06, 8.91], [-6.3, 4.87, 9.21], [2.7, 3.83, 11.93], [0.9, 2.24, 12.23], [-4.5, 4.44, 14.3], [0.9, 1.63, 14.59], [2.7, 2.78, 17.19], [0.9, 4.38, 17.48], [2.7, 2.17, 19.55], [0.9, 0.58, 19.85], [2.7, 3.83, 22.45], [0.9, 2.24, 22.74], [-4.5, 4.44, 24.81], [0.9, 1.63, 25.11], [2.61, 2.86, 27.36], [0.91, 4.26, 27.9], [-4.16, 6.09, 30.66], [0.91, 0.53, 30.66], [2.7, 7.06, 6.57], [-6.3, 4.25, 6.88], [2.7, 6.47, 8.91], [0.9, 4.87, 9.21], [-4.5, 3.83, 11.93], [0.9, 6.64, 12.23], [2.7, 4.44, 14.3], [0.9, 6.03, 14.59], [-4.5, 2.78, 17.19], [-6.3, 4.38, 17.48], [2.7, 6.58, 19.55], [0.9, 4.99, 19.85], [-4.5, 3.83, 22.45], [0.9, 6.64, 22.74], [2.7, 4.44, 24.81], [0.9, 6.03, 25.11], [-4.44, 2.92, 27.79], [-6.29, 4.56, 28.36], [2.72, 6.83, 30.06], [0.91, 5.38, 30.91], [-0.9, 2.65, 6.57], [-2.7, 4.25, 6.88], [-0.9, 2.06, 8.91], [4.51, 4.87, 9.21], [-0.9, 3.83, 11.93], [-2.7, 2.24, 12.23], [6.3, 4.44, 14.3], [4.5, 6.03, 14.59], [-0.9, 2.78, 17.19], [-2.7, 4.38, 17.48], [-0.9, 2.17, 19.55], [4.5, 4.99, 19.85], [-0.9, 3.83, 22.45], [-2.7, 2.24, 22.74], [6.3, 4.44, 24.81], [4.5, 6.03, 25.11], [-0.8, 2.86, 27.36], [-2.5, 4.38, 28.22], [-1.22, 1.68, 30.66], [3.95, 4.96, 30.52], [-1.49, 2.81, 47.22], [-1.49, 4.41, 47.17], [-3.02, 3.62, 46.79], [-4.77, 3.62, 46.78], [-2.37, 2.14, 45.92], [-0.61, 2.14, 45.92], [-5.43, 5.05, 45.85], [-2.36, 5.05, 45.85], [-4.86, 3.57, 44.99], [-2.92, 3.57, 44.98], [-1.49, 2.65, 44.5], [-1.49, 4.43, 44.42], [-3.89, 4.11, 43.37], [-3.89, 5.92, 43.28], [-5.31, 4.98, 42.8], [-2.46, 4.98, 42.8], [-4.75, 3.49, 41.95], [-3.02, 3.5, 41.95], [-0.62, 1.97, 41.86], [-2.35, 1.97, 41.86], [-2.46, 4.89, 41.02], [-5.32, 4.89, 41.01], [-3.89, 3.97, 40.51], [-3.89, 5.78, 40.43], [-1.49, 5.46, 39.35], [-3.89, 2.86, 39.28], [-0.51, 1.94, 38.77], [-2.46, 1.94, 38.77], [-2.35, 4.85, 37.92], [-5.43, 4.86, 37.92], [-3.03, 3.33, 37.84], [-4.75, 3.34, 37.84], [-2.46, 1.84, 36.99], [-0.51, 1.84, 36.99], [-1.49, 5.32, 36.49], [-3.89, 2.7, 36.4], [-1.48, 2.42, 35.31], [-1.5, 4.21, 35.25], [-2.91, 3.25, 34.74], [-0.06, 3.28, 34.73], [-2.33, 1.8, 33.85], [-0.61, 1.82, 33.85], [-5.42, 4.69, 33.82], [-2.37, 4.69, 33.82], [0.03, 3.27, 32.95], [-3.01, 3.22, 32.97], [-1.45, 2.4, 32.43], [-1.54, 4.1, 32.41], [3.32, 2.81, 47.22], [3.31, 4.41, 47.17], [1.79, 3.62, 46.79], [0.03, 3.62, 46.78], [2.44, 2.14, 45.92], [-3.01, 6.55, 45.92], [-0.62, 5.05, 45.85], [2.45, 5.05, 45.85], [-0.06, 3.57, 44.99], [1.88, 3.57, 44.98], [3.31, 2.65, 44.5], [3.31, 4.43, 44.42], [0.91, 4.11, 43.37], [0.91, 5.92, 43.28], [-0.51, 4.98, 42.8], [2.34, 4.98, 42.8], [0.05, 3.49, 41.95], [1.78, 3.5, 41.95], [-3.03, 6.38, 41.86], [2.45, 1.97, 41.86], [2.34, 4.89, 41.02], [-0.51, 4.89, 41.01], [0.91, 3.97, 40.51], [0.91, 5.78, 40.43], [3.32, 5.46, 39.35], [0.91, 2.86, 39.28], [-2.91, 6.35, 38.77], [2.34, 1.94, 38.77], [2.45, 4.85, 37.92], [-0.62, 4.86, 37.92], [1.78, 3.33, 37.84], [0.05, 3.34, 37.84], [2.34, 1.84, 36.99], [-2.91, 6.25, 36.99], [3.32, 5.32, 36.49], [0.91, 2.71, 36.39], [3.3, 2.42, 35.31], [3.32, 4.21, 35.25], [1.89, 3.28, 34.73], [4.73, 3.25, 34.74], [2.44, 1.82, 33.85], [-3.05, 6.21, 33.85], [-0.64, 4.72, 33.82], [2.46, 4.72, 33.82], [4.84, 3.22, 32.97], [1.8, 3.27, 32.96], [3.27, 2.4, 32.43], [3.36, 4.1, 32.41], [0.91, 7.22, 47.22], [-6.29, 4.41, 47.17], [-0.61, 8.03, 46.79], [4.84, 3.62, 46.78], [0.04, 6.55, 45.92], [1.79, 6.55, 45.92], [4.18, 5.05, 45.85], [0.04, 0.64, 45.85], [4.74, 3.57, 44.99], [-0.52, 7.98, 44.98], [0.91, 7.06, 44.5], [-6.29, 4.43, 44.42], [5.72, 4.11, 43.37], [-1.49, 1.51, 43.28], [4.29, 4.98, 42.8], [-0.06, 0.58, 42.8], [4.85, 3.49, 41.95], [-0.62, 7.9, 41.95], [1.78, 6.38, 41.86], [0.05, 6.38, 41.86], [-0.06, 0.48, 41.02], [4.29, 4.89, 41.01], [5.72, 3.97, 40.51], [-1.49, 1.37, 40.43], [0.91, 1.05, 39.35], [-1.49, 7.27, 39.28], [1.89, 6.35, 38.77], [-0.06, 6.35, 38.77], [0.05, 0.44, 37.92], [4.18, 4.86, 37.92], [-0.62, 7.74, 37.84], [4.85, 3.34, 37.84], [-0.06, 6.25, 36.99], [1.89, 6.25, 36.99], [0.91, 0.92, 36.49], [-1.49, 7.11, 36.4], [0.91, 6.84, 35.36], [-6.29, 4.22, 35.26], [-0.51, 7.68, 34.78], [-4.87, 3.27, 34.78], [0.05, 6.22, 33.92], [1.78, 6.22, 33.92], [4.2, 4.69, 33.82], [0.04, 0.28, 33.82], [-4.78, 3.21, 33.01], [-0.6, 7.62, 33.01], [0.91, 6.72, 32.51], [-6.29, 4.01, 32.47]], "largest_force_eV_per_A": 0.054}, "notes_on_the_results": {"warnings": ["The slab of B carries a field, by which its levels are put 0.13 eV higher at the interface than in its middle. The values are less sure for that.", "Alone, the slab of B has states deep in its gap, as a face that isn't fully reconstructed does. Its bare levels, the dipole and the work may therefore be far from a real surface's, and so may the line-up where the crystals hardly bond.", "In r²SCAN's narrower gaps the two crystals' bands overlap, so charge that passes between them may make the offsets too small."]}, "run_times": ["structure search with the learned potential PET-MAD and D3 (224 atoms): 513 s on 16 vCPUs (AMD EPYC).", "r²SCAN+rVV10 potentials and edges of a bulk crystal in our DFT code, 2 runs (8 to 12 atoms): 4 to 6 s each on 16 vCPUs (AMD EPYC, Intel Xeon).", "HSE06 band edges of a bulk crystal in our DFT code, 2 runs (8 to 12 atoms): 6 to 7 s each on 16 vCPUs (AMD EPYC, Intel Xeon).", "r²SCAN+rVV10 relaxation of a slab in our DFT code, 3 runs (80 to 224 atoms): 76 to 509 s each on 16 vCPUs (Intel Xeon).", "r²SCAN+rVV10 single point of a slab in our DFT code, 3 runs (80 to 224 atoms): 66 to 432 s each on 16 vCPUs (Intel Xeon)."]}